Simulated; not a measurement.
{"property": "nucleation of a metal on a surface: a small cluster, flat against heaped", "metal": "Ru", "atoms": 5, "substrate": "Mo(110)", "series": ["Ru clusters on Mo(110), by the number of atoms", "Clusters of 5 atoms on Mo(110), by the metal", "Clusters of 5 Ru atoms, by the substrate"], "slab": "The slab was cut from the bulk crystal, and its lowest 48 atoms are held. Its cell has 96 atoms.", "method": "Plane-wave PAW DFT, with a dipole correction, a 3×3 k-mesh and 0.15 eV of Gaussian smearing, from which the energies are extrapolated to none. r²SCAN+rVV10 (cutoff 450 eV) chose the structures. RPBE (420 eV) and PBEsol (420 eV) relaxed those again wherever they give a value, with no wider search. Each of these has its own lattice constant. In the DFT code each final energy had a search for lower electronic states with collinear spins, which doesn't try every magnetic order. There is no spin–orbit, zero-point or thermal term, and no vibrations were calculated. The free atom is in each method's lowest state, which needn't be the real atom's.", "search": "The learned potentials PET-MAD-S v1.6.0 and PET-OMat-S v1.0.0 (with D3) relaxed 200 random, grown and altered starts, and any that split or came within 4.3 Å of its periodic image was dropped. r²SCAN+rVV10 at 450 eV on a 2×2 k-mesh shifted off Γ began to relax 15 of their low structures, and went on with 6, of which 2 had the full settings. A potential also chose some of the relaxations' steps, but every structure here ends on DFT's own forces (at most 0.06 eV/Å, or 0.08 in the other relaxed methods).", "definitions": "A cluster is heaped if an atom sits on top of others, or stands over 1.2 Å above one and clearly further from the slab, so an upright one counts. Any other is called flat, and can be tilted, puckered or even three-dimensional. Either may be a saddle. One under which a bond of the slab has parted counts apart, as reacted. Reactions, alloying and defects weren't searched for. But for their difference, the energies are of the lower of flat and heaped, and a positive binding is a gain.", "known_errors": "This method missed our own marks against measurements. In r²SCAN+rVV10, dimers' binding on metals had a median error of 47% (0.09 eV; always guessing the measured median gives 34%), too strong in 6 of 14, with the right sign in 10 of 11 changes over 0.1 eV. Lone atoms' binding, nearly all on metals, had a median error of 26% (0.53 eV; always guessing the measured median gives 15%), too strong in 21 of 26, with the right sign in 48 of 62 changes over 0.1 eV. Whether the flat cluster of six is the lower gave the observed wetting in 50 of 59 pairs, and wrongly said 'wets' in 9 and 'does not wet' in 0, while guessing that metals alone are wetted gets 50. No nitride, silica or passivated face was among these. A search of twice the effort from another seed, on 25 random pairs of this sort, ended over 0.1 eV lower for 8 of 129 structures and as much higher for 1 (by at most 1.2 eV, or 11% of that one's binding against free atoms). It found 6 forms that the first hadn't, and missed 3. With a denser mesh (and a metal one layer thicker) or a wider sheet, the binding per atom of 12 clusters of four against free atoms moved by at most 0.09 eV (2%). Heaped less flat moved by at most 0.11 eV (10% of its mean size), but for one case whose new search missed the lowest heap, by 2.0 eV.", "energies_eV": {"heaped less flat, for the whole cluster (positive if flat is lower)": {"r²SCAN+rVV10": 1.95, "RPBE": 1.93, "PBEsol": 1.75}, "binding per atom, against lone adatoms": {"r²SCAN+rVV10": 0.09, "RPBE": 0.05, "PBEsol": 0.13}, "binding of the last atom, against a lone adatom": {"r²SCAN+rVV10": 0.11, "RPBE": 0.06, "PBEsol": 0.15}, "energy per atom over the bulk metal": {"r²SCAN+rVV10": 0.37, "RPBE": 0.16, "PBEsol": 0.44}, "binding per atom, against free atoms": {"r²SCAN+rVV10": 6.3, "RPBE": 5.82, "PBEsol": 7.33}, "binding against two clusters, of 3 and 2 atoms": {"r²SCAN+rVV10": 0.32, "RPBE": 0.26, "PBEsol": 0.35}}, "agreement_on_the_sign": {"heaped less flat, for the whole cluster (positive if flat is lower)": "all 3 methods agree", "binding per atom, against lone adatoms": "all 3 methods agree"}, "structures_in_r²SCAN+rVV10": {"surface_cell_ang": [[10.89, -7.7], [7.26, 10.27]], "flat": {"shape": "a line", "raised_atoms": 0, "distances_between_neighbours_ang": [2.8, 2.82, 2.87, 2.88], "each_atom's_nearest_in_the_slab_ang": ["Mo 2.35, Mo 2.49, Mo 2.65", "Mo 2.36, Mo 2.44, Mo 2.70", "Mo 2.39, Mo 2.40", "Mo 2.37, Mo 2.42, Mo 2.71", "Mo 2.35, Mo 2.49, Mo 2.65"], "heights_over_the_clean_slab's_highest_atom_but_H_ang": [1.85, 1.83, 1.85, 1.83, 1.85], "largest_move_of_a_slab_atom_but_H_ang": 0.13, "bader_charge_e": -2.71, "atoms'_Hirshfeld_moments_muB": [0.0, 0.0, 0.0, 0.0, 0.0], "moment_of_the_cell_muB": 0.0, "work_function_eV": 4.29, "binding_within_the_cluster_lifted_off_and_frozen_eV": 5.79, "binding_of_that_frozen_cluster_to_the_slab_eV": 25.72, "distance_to_its_periodic_image_ang": 7.3, "atoms_from_its_middle_ang": ["Ru 5.68 -0.04 0.01", "Ru 2.88 -0.05 -0.01", "Ru 0.01 0.00 0.01", "Ru -2.87 0.05 -0.01", "Ru -5.69 0.04 0.00"], "nearest_slab_atoms_ang": ["Mo -6.38 -1.32 -1.78", "Mo 6.35 1.32 -1.78", "Mo 3.65 1.34 -1.76", "Mo -3.68 -1.33 -1.76", "Mo 0.94 1.33 -1.74", "Mo -0.97 -1.32 -1.74", "Mo -1.77 1.33 -1.74", "Mo 1.74 -1.33 -1.74", "Mo -4.51 1.33 -1.76", "Mo 4.48 -1.32 -1.76", "Mo 7.20 -1.29 -1.76", "Mo -7.23 1.30 -1.76"]}, "heaped": {"shape": "three-dimensional", "raised_atoms": 1, "distances_between_neighbours_ang": [2.46, 2.47, 2.53, 2.53, 2.55, 2.55, 2.56, 2.56], "each_atom's_nearest_in_the_slab_ang": ["Mo 3.53", "Mo 2.44, Mo 2.54", "Mo 2.52, Mo 2.52, Mo 2.56", "Mo 2.52, Mo 2.52, Mo 2.56", "Mo 2.44, Mo 2.54"], "heights_over_the_clean_slab's_highest_atom_but_H_ang": [3.66, 1.95, 1.92, 1.92, 1.95], "largest_move_of_a_slab_atom_but_H_ang": 0.16, "bader_charge_e": -1.56, "atoms'_Hirshfeld_moments_muB": [0.9, 0.5, 0.0, 0.0, -0.4], "moment_of_the_cell_muB": 0.7, "work_function_eV": 4.5, "binding_within_the_cluster_lifted_off_and_frozen_eV": 13.5, "binding_of_that_frozen_cluster_to_the_slab_eV": 16.06, "distance_to_its_periodic_image_ang": 9.0, "atoms_from_its_middle_ang": ["Ru 0.00 0.00 1.38", "Ru 1.03 1.45 -0.33", "Ru -1.50 1.06 -0.36", "Ru 1.50 -1.06 -0.36", "Ru -1.03 -1.45 -0.33"], "nearest_slab_atoms_ang": ["Mo -1.87 -2.65 -2.28", "Mo 1.87 2.65 -2.28", "Mo 0.87 -2.66 -2.21", "Mo -2.80 -0.06 -2.21", "Mo 2.80 0.06 -2.21", "Mo -0.87 2.66 -2.21", "Mo 0.00 0.00 -2.15", "Mo 3.54 -2.51 -2.16", "Mo -3.54 2.50 -2.16"]}}, "lone_adatom": {"binding_against_the_free_atom_eV": {"r²SCAN+rVV10": 6.21, "RPBE": 5.77, "PBEsol": 7.2}, "in_r²SCAN+rVV10": {"each_atom's_nearest_in_the_slab_ang": ["Mo 2.36, Mo 2.36"], "heights_over_the_clean_slab's_highest_atom_but_H_ang": [1.79], "largest_move_of_a_slab_atom_but_H_ang": 0.07, "bader_charge_e": -0.61, "atoms'_Hirshfeld_moments_muB": [0.0], "moment_of_the_cell_muB": 0.0, "work_function_eV": 4.57}}, "free_atom's_unpaired_electrons": {"r²SCAN+rVV10": 4.0, "RPBE": 4.0, "PBEsol": 4.0}, "bulk_metal_cohesive_energy_eV": {"r²SCAN+rVV10": 6.67, "RPBE": 5.98, "PBEsol": 7.77}, "clean_slab_in_r²SCAN+rVV10": {"work_function_eV": 4.75}, "other_runs": "Those of the lone adatom, the clean slab and the other references are in this pair's record of two atoms, and each smaller cluster's in its own.", "run_times": ["search for a cluster's structures on the learned potential PET-MAD-S v1.6.0 (101 atoms): 807 s on 8 vCPUs (AMD EPYC).", "search for a cluster's structures on the learned potential PET-OMat-S v1.0.0 (101 atoms): 492 s on 8 vCPUs (AMD EPYC).", "r²SCAN+rVV10 points of a first look at a cluster (first steps chosen on PET-MAD-S v1.6.0, corrected to them), in the DFT code, 9 runs (101 atoms): 275 to 804 s each on 16 vCPUs (AMD EPYC).", "r²SCAN+rVV10 points of a first look at a cluster (first steps chosen on PET-OMat-S v1.0.0, corrected to them), in the DFT code, 6 runs (101 atoms): 436 to 656 s each on 16 vCPUs (AMD EPYC).", "r²SCAN+rVV10 points that relax a cluster (first steps chosen on PET-OMat-S v1.0.0, corrected to them), in the DFT code, 2 runs (101 atoms): 129 to 248 s each on 8 vCPUs (AMD EPYC).", "r²SCAN+rVV10 points that relax a cluster (first steps chosen on PET-MAD-S v1.6.0, corrected to them), in the DFT code, 4 runs (101 atoms): 446 to 1,207 s each on 16 vCPUs (AMD EPYC).", "r²SCAN+rVV10 points that relax a cluster, with the search for lower states (first steps chosen on PET-OMat-S v1.0.0, corrected to them), in the DFT code (101 atoms): 647 s on 32 vCPUs (AMD EPYC).", "r²SCAN+rVV10 points that relax a cluster, with the search for lower states (first steps chosen on PET-MAD-S v1.6.0, corrected to them), in the DFT code (101 atoms): 2,683 s on 32 vCPUs (Intel Xeon).", "RPBE points that relax a cluster, with the search for lower states (first steps chosen on PET-OMat-S v1.0.0, corrected to them), in the DFT code (101 atoms): 306 s on 32 vCPUs (Intel Xeon).", "PBEsol points that relax a cluster, with the search for lower states (first steps chosen on PET-OMat-S v1.0.0, corrected to them), in the DFT code (101 atoms): 453 s on 32 vCPUs (Intel Xeon).", "r²SCAN+rVV10 single points of a cluster lifted off its slab, with the search for lower states, in the DFT code, 2 runs (5 atoms): 584 to 4,076 s each on 8 vCPUs (AMD EPYC, Intel Xeon).", "RPBE points that relax a cluster, with the search for lower states (first steps chosen on PET-MAD-S v1.6.0, corrected to them), in the DFT code (101 atoms): 751 s on 32 vCPUs (AMD EPYC).", "PBEsol points that relax a cluster, with the search for lower states (first steps chosen on PET-MAD-S v1.6.0, corrected to them), in the DFT code (101 atoms): 543 s on 32 vCPUs (AMD EPYC)."]}